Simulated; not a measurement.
{"property": "segregation of a dopant, solute or vacancy to a planar fault", "host": "Ta", "host_structure": "bcc", "fault": "coherent twin boundary on (1 1 2)", "guest": "Hf on a site of Ta", "series": ["Guests on sites of Ta at the coherent twin boundary on (1 1 2) in bcc Ta"], "definition": "A segregation energy is that of the cell with the guest at a site, less that with it at the reference, 8.8 Å from the fault's middle. A negative one means that the fault binds the guest. The crystal is mirrored across the boundary. As the clean fault relaxed, its two sides moved 0.5 Å sideways from the ideal structure's.", "method": "r²SCAN, with plane waves and PAW, in a fixed periodic cell of 156 sites, in which the faults lie 18 Å apart and the guest 9.3 Å from its images. The learned potential PET-MAD, which knows no charge, relaxed 15 starts, with the guest or its neighbours pushed off each site. r²SCAN relaxed every atom, from each ideal site, keeping each start's symmetry, with each grain's centre held sideways. The plane waves faded out smoothly about a cutoff of 330 eV, with Gaussian smearing of 0.2 eV, and energies are taken to zero width. It was relaxed on 4×4×1 k-points, and its energy is on 7×6×2 (generalised). The DFT code's search for lower electronic states ran on each final structure, on the coarser mesh, and included magnetic ones. PBEsol and RPBE repeated the main sites as single points on r²SCAN's structures, at 300 and 300 eV. The structures were scaled by 0.993 for PBEsol and 1.010 for RPBE, which brings the pure host to that functional's own volume. There is no spin–orbit coupling, and no vibration or temperature. Neighbours are listed out to 3.49 Å, or to 1.22 times the nearest one's distance if that is more.", "known_errors": "These segregation energies haven't been checked against measurements. Wider or longer cells, or denser k-meshes, moved the energies of ten substitutional solutes in nonmagnetic elemental metals by 0.005 eV (5%) on average, and at most by 0.02. Larger cells weren't tried in compounds. A search with three times the starts and no symmetry changed one of 13 cases drawn at random, none of them an interstitial, by over 0.01 eV. That was Ni in TiN, by 0.06, which can leave its site in several directions. A metal's expansion is an estimate, corrected by the finer mesh's stress and a guessed stiffness, and can differ by 0.05 Å from its relaxed structure's.", "segregation_energy_on_the_site_nearest_the_fault's_middle_eV": {"r2SCAN": -0.132, "PBEsol": -0.132, "RPBE": -0.129}, "agreement": "The methods agree on the sign. They span 0.003, or 2% of their mean size.", "sites": [{"height_ang": -0.67, "segregation_energy_eV": {"r2SCAN": -0.132, "PBEsol": -0.132, "RPBE": -0.129}, "r2SCAN": {"without_the_guest": {"neighbours_ang": "1 Ta at 2.810, 2 Ta at 2.856, 2 Ta at 2.862, 1 Ta at 2.909, 4 Ta at 3.054, 1 Ta at 3.258, 2 Ta at 3.385", "bader_charge_e": 0.02}, "neighbours_ang": "1 Ta at 2.859, 2 Ta at 2.903, 2 Ta at 2.920, 1 Ta at 2.950, 2 Ta at 3.070, 2 Ta at 3.076, 1 Ta at 3.256, 2 Ta at 3.377", "move_off_the_site_ang": 0.01, "bader_charge_e": 0.93, "segregation_on_the_coarser_mesh_eV": -0.136}}, {"height_ang": -2.08, "segregation_energy_eV": {"r2SCAN": -0.045, "PBEsol": -0.039, "RPBE": -0.034}, "r2SCAN": {"without_the_guest": {"neighbours_ang": "1 Ta at 2.810, 1 Ta at 2.824, 2 Ta at 2.843, 2 Ta at 2.856, 2 Ta at 2.862, 1 Ta at 3.281, 2 Ta at 3.289, 2 Ta at 3.385", "bader_charge_e": -0.04}, "neighbours_ang": "1 Ta at 2.868, 2 Ta at 2.888, 1 Ta at 2.894, 3 Ta at 2.914, 1 Ta at 2.934, 1 Ta at 3.261, 2 Ta at 3.280, 2 Ta at 3.371", "move_off_the_site_ang": 0.03, "bader_charge_e": 0.88, "segregation_on_the_coarser_mesh_eV": -0.044}}, {"height_ang": -3.38, "segregation_energy_eV": {"r2SCAN": -0.015}, "r2SCAN": {"without_the_guest": {"neighbours_ang": "2 Ta at 2.843, 3 Ta at 2.862, 2 Ta at 2.868, 1 Ta at 2.909, 1 Ta at 3.258, 2 Ta at 3.289, 2 Ta at 3.301, 1 Ta at 3.318", "bader_charge_e": 0.02}, "neighbours_ang": "2 Ta at 2.892, 1 Ta at 2.905, 1 Ta at 2.915, 2 Ta at 2.923, 1 Ta at 2.929, 1 Ta at 2.962, 1 Ta at 3.254, 2 Ta at 3.263, 2 Ta at 3.299, 1 Ta at 3.322", "move_off_the_site_ang": 0.01, "bader_charge_e": 0.94, "segregation_on_the_coarser_mesh_eV": -0.013}}, {"height_ang": -7.44, "segregation_energy_eV": {"r2SCAN": -0.018}, "r2SCAN": {"without_the_guest": {"neighbours_ang": "7 Ta at 2.862, 1 Ta at 2.866, 3 Ta at 3.302, 3 Ta at 3.309", "bader_charge_e": 0.0}, "neighbours_ang": "6 Ta at 2.917, 1 Ta at 2.922, 1 Ta at 2.932, 2 Ta at 3.285, 3 Ta at 3.301, 1 Ta at 3.307", "move_off_the_site_ang": 0.01, "bader_charge_e": 0.94, "segregation_on_the_coarser_mesh_eV": -0.017}}, {"height_ang": -8.79, "role": "the reference", "stands_at_eV": 0.0, "r2SCAN": {"without_the_guest": {"neighbours_ang": "8 Ta at 2.862, 6 Ta at 3.307", "bader_charge_e": 0.0}, "neighbours_ang": "6 Ta at 2.917, 2 Ta at 2.925, 4 Ta at 3.295, 2 Ta at 3.300", "move_off_the_site_ang": 0.0, "bader_charge_e": 0.94}}], "relaxation_volume_at_the_reference_from_the_cell's_pressure_r2SCAN_ang3": 3.4, "clean_fault_r2SCAN": {"energy_mJ_per_m2": 255, "expansion_along_the_normal_ang": 0.04, "volume_for_each_site_ang3": 18.09}, "perfect_crystal_r2SCAN": {"space_group": "Im-3m (229)", "unstrained_cell_to_which_the_indices_refer": {"a_ang": 3.305, "b_ang": 3.305, "c_ang": 3.305, "alpha": 90.0, "beta": 90.0, "gamma": 90.0}, "bulk_modulus_at_fixed_shape_and_sites_GPa": 200}, "structures_r2SCAN": {"about": "The atoms are those nearest the guest, in Å from it, with z along the fault's normal.", "cell_ang": [[0.0, -9.348, 0.0], [8.587, 4.674, 0.0], [0.0, 0.0, 35.15]], "at_a_height_of_-0.67_ang": ["Hf 0.000 0.000 0.000", "Ta -0.582 0.000 2.800", "Ta 0.871 -2.371 -1.432", "Ta 0.871 2.371 -1.432", "Ta 2.919 0.000 0.017", "Ta -2.921 0.000 -0.009", "Ta -1.068 0.000 -2.750", "Ta 1.446 -2.350 1.347", "Ta 1.446 2.350 1.347", "Ta -1.447 2.342 1.370", "Ta -1.447 -2.342 1.370", "Ta 1.810 0.000 -2.707", "Ta -2.005 2.330 -1.400", "Ta -2.005 -2.330 -1.400", "Ta 2.292 0.000 2.758", "Ta -3.434 0.000 2.756", "Ta 3.719 -2.341 -1.405", "Ta 3.719 2.341 -1.405", "Ta -0.004 -4.674 -0.003", "Ta -0.095 -2.341 -4.080", "Ta -0.095 2.341 -4.080", "Ta 0.376 -2.339 4.069", "Ta 0.376 2.339 4.069", "Ta -3.919 0.000 -2.719", "Ta 4.293 2.340 1.358"], "at_the_reference": ["Hf 0.000 0.000 0.000", "Ta 0.970 -2.380 -1.380", "Ta 2.917 0.000 0.003", "Ta -0.970 2.380 1.380", "Ta 0.970 2.380 -1.380", "Ta -2.917 0.000 -0.003", "Ta -0.970 -2.380 1.380", "Ta 0.970 0.000 2.759", "Ta -0.970 0.000 -2.759", "Ta 1.904 -2.325 1.351", "Ta -1.904 2.325 -1.351", "Ta 1.904 2.325 1.351", "Ta -1.904 -2.325 -1.351", "Ta 1.906 0.000 -2.694", "Ta -1.906 0.000 2.694", "Ta 0.000 -4.674 0.000", "Ta -3.821 2.337 1.354", "Ta 3.821 -2.337 -1.354", "Ta -3.821 -2.337 1.354", "Ta 3.821 2.337 -1.354", "Ta 3.820 0.000 2.709", "Ta -3.820 0.000 -2.709", "Ta -0.002 -2.340 4.065", "Ta 0.002 -2.340 -4.065", "Ta -0.002 2.340 4.065", "Ta 0.002 2.340 -4.065"]}, "run_times": ["r²SCAN relaxation of the perfect crystal, in the DFT code (1 atoms): 18 s on 8 vCPUs (AMD EPYC).", "a search of a boundary's structures on the learned potential PET-MAD (26 atoms): 58 s on 16 vCPUs (AMD EPYC).", "r²SCAN relaxation of a fault, with single points of it and of the perfect crystal, in the DFT code, in which at least one calculation stopped for want of memory (26 atoms): 2,275 s on 16 vCPUs (AMD EPYC).", "a search of a guest's sites and forms on the learned potential PET-MAD (156 atoms): 37 s on 16 vCPUs (Intel Xeon).", "r²SCAN runs of the wide cell without a guest, in the DFT code, 2 runs (156 atoms): 310 to 1,662 s each on 16 vCPUs (AMD EPYC).", "r²SCAN relaxation and single point of a guest at one site, in the DFT code, 5 runs (156 atoms): 2,281 to 6,603 s each on 32 vCPUs (AMD EPYC, AMD EPYC 9755, Intel Xeon).", "PBEsol search for the perfect crystal's volume, in the DFT code (1 atoms): 7 s on 8 vCPUs (AMD EPYC).", "PBEsol single points on r²SCAN's structures, in the DFT code (156 atoms): 4,438 s on 16 vCPUs (AMD EPYC 9755).", "PBEsol single points on r²SCAN's structures, in the DFT code, 2 runs (156 atoms): 48 to 49 s each on one H100.", "RPBE search for the perfect crystal's volume, in the DFT code (1 atoms): 6 s on 8 vCPUs (AMD EPYC).", "RPBE single points on r²SCAN's structures, in the DFT code (156 atoms): 7,548 s on 16 vCPUs (Intel Xeon).", "RPBE single points on r²SCAN's structures, in the DFT code, 2 runs (156 atoms): 50 to 51 s each on one H100."]}